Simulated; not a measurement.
{"series": "Clusters of 2 atoms on α-cristobalite SiO₂(101) with 2.4 OSiMe₃ and 2.4 OH per nm²", "what_changes": "the metal", "about": "These values are gathered from the members' own records, and the series may have further members that aren't given here. A pair of members is compared in the methods that have both. The methods disagree on it if two put it in opposite orders, each by more than any stated margin, and it's otherwise too close to tell if one is within that margin. Signs are counted likewise. A percentage is null where the mean size is within the margin. Agreement between methods doesn't show that they're right.", "quantities": [{"quantity": "heaped less flat, for the whole cluster (positive if flat is lower), in eV", "methods_and_checks": ["Slab DFT in our DFT code, on the lowest flat and heaped clusters that a search with learned potentials and DFT found. Each semilocal method relaxed those, and any hybrid's or VASP's values are single points. A positive binding is a gain. One that breaks or much stretches a bond of the slab counts as reacted, and is used only where no other was found, or where most clusters react. A cluster is heaped if an atom sits on top of others, or stands over 1.2 Å above one and clearly further from the slab, so an upright one counts. Any other is called flat, and can be tilted, puckered or even three-dimensional. Either may be a saddle. This method missed our own marks against measurements. In r²SCAN+rVV10, dimers' binding on metals had a median error of 47% (0.09 eV; always guessing the measured median gives 34%), too strong in 6 of 14, with the right sign in 10 of 11 changes over 0.1 eV. Lone atoms' binding, nearly all on metals, had a median error of 26% (0.53 eV; always guessing the measured median gives 15%), too strong in 21 of 26, with the right sign in 48 of 62 changes over 0.1 eV. Whether the flat cluster of six is the lower gave the observed wetting in 50 of 59 pairs, and wrongly said 'wets' in 9 and 'does not wet' in 0, while guessing that metals alone are wetted gets 50. No nitride, silica or passivated face was among these. The search can miss a form's lowest cluster, and the slab, its mesh or a sheet's cell can be too small. A search of twice the effort from another seed, on 25 random pairs whose surface mostly stays intact, ended over 0.1 eV lower for 8 of 129 structures and as much higher for 1 (by at most 1.2 eV, or 11% of that one's binding against free atoms). It found 6 forms that the first hadn't, and missed 3. With a denser mesh (and a metal one layer thicker) or a wider sheet, the binding per atom of 12 clusters of four against free atoms moved by at most 0.09 eV (2%). Heaped less flat moved by at most 0.11 eV (10% of its mean size), but for one case whose new search missed the lowest heap, by 2.0 eV."], "members": [{"member": "Ag", "note": "Its flat form's atoms differ in height by 0.9 Å, so that form isn't a level layer. Its own record lists doubts.", "r²SCAN+rVV10": 0.1, "PBEsol": 0.05, "rev-vdW-DF2": -0.01, "HSE06+D3(BJ)": -0.04}, {"member": "Al", "note": "Its flat form's atoms differ in height by 1.3 Å, so that form isn't a level layer. Its own record lists doubts.", "r²SCAN+rVV10": -0.2, "PBEsol": -0.2, "rev-vdW-DF2": -0.14, "HSE06+D3(BJ)": -0.07}, {"member": "Au", "note": "Its own record lists doubts.", "r²SCAN+rVV10": 0.42, "PBEsol": 0.56, "rev-vdW-DF2": 0.27, "HSE06+D3(BJ)": 0.29}, {"member": "Co", "note": "A reacted structure lies 0.6 eV lower in r²SCAN+rVV10. Its own record lists doubts.", "r²SCAN+rVV10": 0.16, "PBEsol": 0.02, "rev-vdW-DF2": 0.01, "HSE06+D3(BJ)": 0.07}, {"member": "Fe", "note": "Its flat form's atoms differ in height by 1.1 Å, so that form isn't a level layer. A reacted structure lies 1.8 eV lower in r²SCAN+rVV10. Its own record lists doubts.", "r²SCAN+rVV10": 0.08, "PBEsol": 0.02, "rev-vdW-DF2": 0.04, "HSE06+D3(BJ)": 0.07}, {"member": "In", "note": "Its flat form's atoms differ in height by 1.5 Å, so that form isn't a level layer. Its own record lists doubts.", "r²SCAN+rVV10": 0.03, "PBEsol": -0.01, "rev-vdW-DF2": 0.02, "HSE06+D3(BJ)": 0.08}, {"member": "Ir", "note": "A reacted structure lies 2.4 eV lower in r²SCAN+rVV10. Its own record lists doubts.", "r²SCAN+rVV10": 0.08, "PBEsol": 0.11, "rev-vdW-DF2": -0.06, "HSE06+D3(BJ)": 0.02}, {"member": "Mg", "note": "Its heaped form reaches 2.5 Å deeper than the flat one, into the surface or a hollow of it, and so isn't a mound on top. Its own record lists doubts.", "r²SCAN+rVV10": -0.07, "PBEsol": -0.03, "rev-vdW-DF2": -0.05, "HSE06+D3(BJ)": -0.18}, {"member": "Mn", "note": "A reacted structure lies 1.5 eV lower in r²SCAN+rVV10. Its own record lists doubts.", "r²SCAN+rVV10": -0.12, "PBEsol": -0.09, "rev-vdW-DF2": -0.03, "HSE06+D3(BJ)": -0.13}, {"member": "Mo", "note": "A reacted structure lies 0.3 eV lower in r²SCAN+rVV10. Its own record lists doubts.", "r²SCAN+rVV10": -0.12, "PBEsol": -0.19, "rev-vdW-DF2": -0.17, "HSE06+D3(BJ)": -0.11}, {"member": "Nb", "note": "Its flat form's atoms differ in height by 1.1 Å, so that form isn't a level layer. A reacted structure lies 3.1 eV lower in r²SCAN+rVV10. Its own record lists doubts.", "r²SCAN+rVV10": 0.31, "rev-vdW-DF2": 0.34, "HSE06+D3(BJ)": 0.17}, {"member": "Ni", "note": "A reacted structure lies 0.7 eV lower in r²SCAN+rVV10. Its own record lists doubts.", "r²SCAN+rVV10": 0.46, "PBEsol": 0.41, "rev-vdW-DF2": 0.19, "HSE06+D3(BJ)": 0.25}, {"member": "Pd", "note": "Its own record lists doubts.", "r²SCAN+rVV10": 0.41, "PBEsol": 0.45, "rev-vdW-DF2": 0.39, "HSE06+D3(BJ)": 0.4}, {"member": "Re", "note": "A reacted structure lies 4.0 eV lower in r²SCAN+rVV10. Its own record lists doubts.", "r²SCAN+rVV10": -0.36, "PBEsol": -0.6, "rev-vdW-DF2": -0.52, "HSE06+D3(BJ)": -0.44}, {"member": "Ru", "note": "Its flat form's atoms differ in height by 1.2 Å, so that form isn't a level layer. A reacted structure lies 1.9 eV lower in r²SCAN+rVV10. Its own record lists doubts.", "r²SCAN+rVV10": 0.19, "PBEsol": 0.39, "rev-vdW-DF2": 0.16, "HSE06+D3(BJ)": 0.19}, {"member": "Sb", "note": "Its heaped form reaches 3.1 Å deeper than the flat one, into the surface or a hollow of it, and so isn't a mound on top. Its own record lists doubts.", "r²SCAN+rVV10": -0.08, "PBEsol": 0.0, "rev-vdW-DF2": -0.03, "HSE06+D3(BJ)": -0.15}, {"member": "Sn", "note": "Its heaped form reaches 2.5 Å deeper than the flat one, into the surface or a hollow of it, and so isn't a mound on top. Its own record lists doubts.", "r²SCAN+rVV10": -0.26, "PBEsol": -0.13, "rev-vdW-DF2": -0.18, "HSE06+D3(BJ)": -0.3}, {"member": "Ta", "note": "Its flat form's atoms differ in height by 1.0 Å, so that form isn't a level layer. A reacted structure lies 3.6 eV lower in r²SCAN+rVV10. Its own record lists doubts.", "r²SCAN+rVV10": 0.89, "rev-vdW-DF2": 0.58, "HSE06+D3(BJ)": 0.77}, {"member": "Ti", "note": "A reacted structure lies 4.6 eV lower in r²SCAN+rVV10. Its own record lists doubts.", "r²SCAN+rVV10": 0.92, "rev-vdW-DF2": 0.77, "HSE06+D3(BJ)": 1.0}, {"member": "W", "note": "A reacted structure lies 3.1 eV lower in r²SCAN+rVV10. Its own record lists doubts.", "r²SCAN+rVV10": 0.03, "PBEsol": 0.04, "rev-vdW-DF2": -0.18, "HSE06+D3(BJ)": -0.07}, {"member": "Zn", "note": "Its flat form's atoms differ in height by 1.8 Å, so that form isn't a level layer. Its own record lists doubts.", "r²SCAN+rVV10": 0.0, "HSE06+D3(BJ)": -0.02}], "agreement": {"margin": 0.05, "all methods": {"on_each_member's_sign": {"agree": 11, "disagree": 1, "too_close_to_tell": 9}, "on_each_pair's_order": {"agree": 146, "disagree": 16, "too_close_to_tell": 48}}, "HSE06+D3(BJ) against r²SCAN+rVV10": {"on_each_member's_sign": {"agree": 16, "disagree": 0, "too_close_to_tell": 5}, "on_each_pair's_order": {"agree": 173, "disagree": 4, "too_close_to_tell": 33}, "mean_difference": -0.051, "mean_absolute_difference_as_percent_of_the_mean_size": 30.4, "mean_absolute_difference_in_changes_between_members_as_percent_of_their_mean_size": 25.2}, "rev-vdW-DF2 against r²SCAN+rVV10": {"on_each_member's_sign": {"agree": 11, "disagree": 1, "too_close_to_tell": 8}, "on_each_pair's_order": {"agree": 144, "disagree": 5, "too_close_to_tell": 41}, "mean_difference": -0.0735, "mean_absolute_difference_as_percent_of_the_mean_size": 40.3, "mean_absolute_difference_in_changes_between_members_as_percent_of_their_mean_size": 35.3}, "PBEsol against r²SCAN+rVV10": {"on_each_member's_sign": {"agree": 10, "disagree": 0, "too_close_to_tell": 7}, "on_each_pair's_order": {"agree": 99, "disagree": 3, "too_close_to_tell": 34}, "mean_difference": 0.00294, "mean_absolute_difference_as_percent_of_the_mean_size": 42.6, "mean_absolute_difference_in_changes_between_members_as_percent_of_their_mean_size": 44.1}}}, {"quantity": "binding per atom, against lone adatoms, in eV", "methods_and_checks": ["Slab DFT in our DFT code, on the lowest flat and heaped clusters that a search with learned potentials and DFT found. Each semilocal method relaxed those, and any hybrid's or VASP's values are single points. A positive binding is a gain. One that breaks or much stretches a bond of the slab counts as reacted, and is used only where no other was found, or where most clusters react. A cluster is heaped if an atom sits on top of others, or stands over 1.2 Å above one and clearly further from the slab, so an upright one counts. Any other is called flat, and can be tilted, puckered or even three-dimensional. Either may be a saddle. This method missed our own marks against measurements. In r²SCAN+rVV10, dimers' binding on metals had a median error of 47% (0.09 eV; always guessing the measured median gives 34%), too strong in 6 of 14, with the right sign in 10 of 11 changes over 0.1 eV. Lone atoms' binding, nearly all on metals, had a median error of 26% (0.53 eV; always guessing the measured median gives 15%), too strong in 21 of 26, with the right sign in 48 of 62 changes over 0.1 eV. Whether the flat cluster of six is the lower gave the observed wetting in 50 of 59 pairs, and wrongly said 'wets' in 9 and 'does not wet' in 0, while guessing that metals alone are wetted gets 50. No nitride, silica or passivated face was among these. The search can miss a form's lowest cluster, and the slab, its mesh or a sheet's cell can be too small. A search of twice the effort from another seed, on 25 random pairs whose surface mostly stays intact, ended over 0.1 eV lower for 8 of 129 structures and as much higher for 1 (by at most 1.2 eV, or 11% of that one's binding against free atoms). It found 6 forms that the first hadn't, and missed 3. With a denser mesh (and a metal one layer thicker) or a wider sheet, the binding per atom of 12 clusters of four against free atoms moved by at most 0.09 eV (2%). Heaped less flat moved by at most 0.11 eV (10% of its mean size), but for one case whose new search missed the lowest heap, by 2.0 eV."], "members": [{"member": "Ag", "note": "Its flat form's atoms differ in height by 0.9 Å, so that form isn't a level layer. Its own record lists doubts.", "r²SCAN+rVV10": 0.97, "PBEsol": 1.08, "rev-vdW-DF2": 0.9, "HSE06+D3(BJ)": 0.77}, {"member": "Al", "note": "In r²SCAN+rVV10 the lone adatom has sunk into the surface, while 1 of the 2 atoms of the cluster that the energies use lies over 1.5 Å higher. So its bindings against lone adatoms include the cost of bringing those up, and don't say how atoms bind when they meet on top of the surface. Its flat form's atoms differ in height by 1.3 Å, so that form isn't a level layer. Its own record lists doubts.", "r²SCAN+rVV10": 0.33, "PBEsol": 0.39, "rev-vdW-DF2": 0.29, "HSE06+D3(BJ)": 0.26}, {"member": "Au", "note": "Its own record lists doubts.", "r²SCAN+rVV10": 1.45, "PBEsol": 1.64, "rev-vdW-DF2": 1.37, "HSE06+D3(BJ)": 1.31}, {"member": "Co", "note": "A reacted structure lies 0.6 eV lower in r²SCAN+rVV10. Its own record lists doubts.", "r²SCAN+rVV10": 0.94, "PBEsol": 1.48, "rev-vdW-DF2": 1.26, "HSE06+D3(BJ)": 0.64}, {"member": "Cu", "note": "Its own record lists doubts.", "r²SCAN+rVV10": 1.26, "PBEsol": 1.41, "rev-vdW-DF2": 1.21, "HSE06+D3(BJ)": 1.12}, {"member": "Fe", "note": "Its flat form's atoms differ in height by 1.1 Å, so that form isn't a level layer. A reacted structure lies 1.8 eV lower in r²SCAN+rVV10. Its own record lists doubts.", "r²SCAN+rVV10": 0.68, "PBEsol": 1.32, "rev-vdW-DF2": 1.14, "HSE06+D3(BJ)": 0.26}, {"member": "In", "note": "In r²SCAN+rVV10 the lone adatom has sunk into the surface, while 1 of the 2 atoms of the cluster that the energies use lies over 1.5 Å higher. So its bindings against lone adatoms include the cost of bringing those up, and don't say how atoms bind when they meet on top of the surface. Its flat form's atoms differ in height by 1.5 Å, so that form isn't a level layer. Its own record lists doubts.", "r²SCAN+rVV10": 0.31, "PBEsol": 0.36, "rev-vdW-DF2": 0.33, "HSE06+D3(BJ)": 0.29}, {"member": "Ir", "note": "A reacted structure lies 2.4 eV lower in r²SCAN+rVV10. Its own record lists doubts.", "r²SCAN+rVV10": 1.0, "PBEsol": 0.72, "rev-vdW-DF2": 1.07, "HSE06+D3(BJ)": 0.85}, {"member": "Mg", "note": "In r²SCAN+rVV10 the lone adatom has sunk into the surface, while 1 of the 2 atoms of the cluster that the energies use lies over 1.5 Å higher. So its bindings against lone adatoms include the cost of bringing those up, and don't say how atoms bind when they meet on top of the surface. Its heaped form reaches 2.5 Å deeper than the flat one, into the surface or a hollow of it, and so isn't a mound on top. Its own record lists doubts.", "r²SCAN+rVV10": 0.06, "PBEsol": 0.06, "rev-vdW-DF2": 0.03, "HSE06+D3(BJ)": -0.03}, {"member": "Mn", "note": "A reacted structure lies 1.5 eV lower in r²SCAN+rVV10. Its own record lists doubts.", "r²SCAN+rVV10": 0.32, "PBEsol": 0.42, "rev-vdW-DF2": 0.31, "HSE06+D3(BJ)": -0.12}, {"member": "Mo", "note": "A reacted structure lies 0.3 eV lower in r²SCAN+rVV10. Its own record lists doubts.", "r²SCAN+rVV10": 1.32, "PBEsol": 2.45, "rev-vdW-DF2": 2.22, "HSE06+D3(BJ)": 1.13}, {"member": "Nb", "note": "Its flat form's atoms differ in height by 1.1 Å, so that form isn't a level layer. A reacted structure lies 3.1 eV lower in r²SCAN+rVV10. Its own record lists doubts.", "r²SCAN+rVV10": 1.5, "rev-vdW-DF2": 2.17, "HSE06+D3(BJ)": 1.38}, {"member": "Ni", "note": "A reacted structure lies 0.7 eV lower in r²SCAN+rVV10. Its own record lists doubts.", "r²SCAN+rVV10": 0.34, "PBEsol": -0.15, "rev-vdW-DF2": 0.16, "HSE06+D3(BJ)": 0.6}, {"member": "Pd", "note": "Its own record lists doubts.", "r²SCAN+rVV10": 0.14, "PBEsol": 0.12, "rev-vdW-DF2": 0.15, "HSE06+D3(BJ)": 0.12}, {"member": "Re", "note": "A reacted structure lies 4.0 eV lower in r²SCAN+rVV10. Its own record lists doubts.", "r²SCAN+rVV10": 1.82, "PBEsol": 2.69, "rev-vdW-DF2": 2.35, "HSE06+D3(BJ)": 1.3}, {"member": "Rh", "note": "A reacted structure lies 1.6 eV lower in r²SCAN+rVV10. Its own record lists doubts.", "r²SCAN+rVV10": 0.58, "rev-vdW-DF2": 0.72, "HSE06+D3(BJ)": 0.45}, {"member": "Ru", "note": "Its flat form's atoms differ in height by 1.2 Å, so that form isn't a level layer. A reacted structure lies 1.9 eV lower in r²SCAN+rVV10. Its own record lists doubts.", "r²SCAN+rVV10": 1.12, "PBEsol": 1.0, "rev-vdW-DF2": 1.33, "HSE06+D3(BJ)": 0.9}, {"member": "Sb", "note": "In r²SCAN+rVV10 the lone adatom has sunk into the surface, while 1 of the 2 atoms of the cluster that the energies use lies over 1.5 Å higher. So its bindings against lone adatoms include the cost of bringing those up, and don't say how atoms bind when they meet on top of the surface. Its heaped form reaches 3.1 Å deeper than the flat one, into the surface or a hollow of it, and so isn't a mound on top. Its own record lists doubts.", "r²SCAN+rVV10": 1.34, "PBEsol": 1.77, "rev-vdW-DF2": 1.56, "HSE06+D3(BJ)": 1.29}, {"member": "Sn", "note": "In r²SCAN+rVV10 the lone adatom has sunk into the surface, while 1 of the 2 atoms of the cluster that the energies use lies over 1.5 Å higher. So its bindings against lone adatoms include the cost of bringing those up, and don't say how atoms bind when they meet on top of the surface. Its heaped form reaches 2.5 Å deeper than the flat one, into the surface or a hollow of it, and so isn't a mound on top. Its own record lists doubts.", "r²SCAN+rVV10": 0.88, "PBEsol": 1.02, "rev-vdW-DF2": 0.95, "HSE06+D3(BJ)": 0.85}, {"member": "Ta", "note": "Its flat form's atoms differ in height by 1.0 Å, so that form isn't a level layer. A reacted structure lies 3.6 eV lower in r²SCAN+rVV10. Its own record lists doubts.", "r²SCAN+rVV10": 2.31, "rev-vdW-DF2": 2.5, "HSE06+D3(BJ)": 2.09}, {"member": "Ti", "note": "A reacted structure lies 4.6 eV lower in r²SCAN+rVV10. Its own record lists doubts.", "r²SCAN+rVV10": 1.2, "rev-vdW-DF2": 1.64, "HSE06+D3(BJ)": 1.21}, {"member": "W", "note": "A reacted structure lies 3.1 eV lower in r²SCAN+rVV10. Its own record lists doubts.", "r²SCAN+rVV10": 2.04, "PBEsol": 2.98, "rev-vdW-DF2": 2.75, "HSE06+D3(BJ)": 1.82}, {"member": "Zn", "note": "In r²SCAN+rVV10 the lone adatom has sunk into the surface, while 1 of the 2 atoms of the cluster that the energies use lies over 1.5 Å higher. So its bindings against lone adatoms include the cost of bringing those up, and don't say how atoms bind when they meet on top of the surface. Its flat form's atoms differ in height by 1.8 Å, so that form isn't a level layer. Its own record lists doubts.", "r²SCAN+rVV10": 0.01, "PBEsol": 0.08, "rev-vdW-DF2": -0.03, "HSE06+D3(BJ)": -0.07}], "agreement": {"margin": 0.04, "all methods": {"on_each_member's_sign": {"agree": 19, "disagree": 3, "too_close_to_tell": 1}, "on_each_pair's_order": {"agree": 204, "disagree": 37, "too_close_to_tell": 12}}, "rev-vdW-DF2 against r²SCAN+rVV10": {"on_each_member's_sign": {"agree": 21, "disagree": 0, "too_close_to_tell": 2}, "on_each_pair's_order": {"agree": 228, "disagree": 14, "too_close_to_tell": 11}, "mean_difference": 0.194, "mean_absolute_difference_as_percent_of_the_mean_size": 24.9, "mean_absolute_difference_in_changes_between_members_as_percent_of_their_mean_size": 44.0}, "HSE06+D3(BJ) against r²SCAN+rVV10": {"on_each_member's_sign": {"agree": 20, "disagree": 1, "too_close_to_tell": 2}, "on_each_pair's_order": {"agree": 224, "disagree": 11, "too_close_to_tell": 18}, "mean_difference": -0.152, "mean_absolute_difference_as_percent_of_the_mean_size": 18.4, "mean_absolute_difference_in_changes_between_members_as_percent_of_their_mean_size": 24.5}, "PBEsol against r²SCAN+rVV10": {"on_each_member's_sign": {"agree": 17, "disagree": 1, "too_close_to_tell": 1}, "on_each_pair's_order": {"agree": 145, "disagree": 14, "too_close_to_tell": 12}, "mean_difference": 0.237, "mean_absolute_difference_as_percent_of_the_mean_size": 38.8, "mean_absolute_difference_in_changes_between_members_as_percent_of_their_mean_size": 67.3}}}, {"quantity": "energy per atom over the bulk metal, in eV", "methods_and_checks": ["Slab DFT in our DFT code, on the lowest flat and heaped clusters that a search with learned potentials and DFT found. Each semilocal method relaxed those, and any hybrid's or VASP's values are single points. A positive binding is a gain. One that breaks or much stretches a bond of the slab counts as reacted, and is used only where no other was found, or where most clusters react. A cluster is heaped if an atom sits on top of others, or stands over 1.2 Å above one and clearly further from the slab, so an upright one counts. Any other is called flat, and can be tilted, puckered or even three-dimensional. Either may be a saddle. This method missed our own marks against measurements. In r²SCAN+rVV10, dimers' binding on metals had a median error of 47% (0.09 eV; always guessing the measured median gives 34%), too strong in 6 of 14, with the right sign in 10 of 11 changes over 0.1 eV. Lone atoms' binding, nearly all on metals, had a median error of 26% (0.53 eV; always guessing the measured median gives 15%), too strong in 21 of 26, with the right sign in 48 of 62 changes over 0.1 eV. Whether the flat cluster of six is the lower gave the observed wetting in 50 of 59 pairs, and wrongly said 'wets' in 9 and 'does not wet' in 0, while guessing that metals alone are wetted gets 50. No nitride, silica or passivated face was among these. The search can miss a form's lowest cluster, and the slab, its mesh or a sheet's cell can be too small. A search of twice the effort from another seed, on 25 random pairs whose surface mostly stays intact, ended over 0.1 eV lower for 8 of 129 structures and as much higher for 1 (by at most 1.2 eV, or 11% of that one's binding against free atoms). It found 6 forms that the first hadn't, and missed 3. With a denser mesh (and a metal one layer thicker) or a wider sheet, the binding per atom of 12 clusters of four against free atoms moved by at most 0.09 eV (2%). Heaped less flat moved by at most 0.11 eV (10% of its mean size), but for one case whose new search missed the lowest heap, by 2.0 eV."], "members": [{"member": "Ag", "note": "Its flat form's atoms differ in height by 0.9 Å, so that form isn't a level layer. Its own record lists doubts.", "r²SCAN+rVV10": 1.74, "PBEsol": 1.8, "rev-vdW-DF2": 1.55}, {"member": "Al", "note": "Its flat form's atoms differ in height by 1.3 Å, so that form isn't a level layer. Its own record lists doubts.", "r²SCAN+rVV10": 2.59, "PBEsol": 2.66, "rev-vdW-DF2": 2.28}, {"member": "Au", "note": "Its own record lists doubts.", "r²SCAN+rVV10": 1.69, "PBEsol": 1.67, "rev-vdW-DF2": 1.54}, {"member": "Co", "note": "A reacted structure lies 0.6 eV lower in r²SCAN+rVV10. Its own record lists doubts.", "r²SCAN+rVV10": 3.15, "PBEsol": 3.64, "rev-vdW-DF2": 3.33}, {"member": "Cu", "note": "Its own record lists doubts.", "r²SCAN+rVV10": 2.15, "PBEsol": 2.1, "rev-vdW-DF2": 1.92}, {"member": "Fe", "note": "Its flat form's atoms differ in height by 1.1 Å, so that form isn't a level layer. A reacted structure lies 1.8 eV lower in r²SCAN+rVV10. Its own record lists doubts.", "r²SCAN+rVV10": 3.46, "PBEsol": 3.68, "rev-vdW-DF2": 3.33}, {"member": "Ir", "note": "A reacted structure lies 2.4 eV lower in r²SCAN+rVV10. Its own record lists doubts.", "r²SCAN+rVV10": 4.73, "PBEsol": 5.05, "rev-vdW-DF2": 4.68}, {"member": "Mg", "note": "Its heaped form reaches 2.5 Å deeper than the flat one, into the surface or a hollow of it, and so isn't a mound on top. Its own record lists doubts.", "r²SCAN+rVV10": 1.59, "PBEsol": 1.55, "rev-vdW-DF2": 1.19}, {"member": "Mo", "note": "A reacted structure lies 0.3 eV lower in r²SCAN+rVV10. Its own record lists doubts.", "r²SCAN+rVV10": 4.23, "PBEsol": 4.42, "rev-vdW-DF2": 4.13}, {"member": "Nb", "note": "Its flat form's atoms differ in height by 1.1 Å, so that form isn't a level layer. A reacted structure lies 3.1 eV lower in r²SCAN+rVV10. Its own record lists doubts.", "r²SCAN+rVV10": 4.23, "rev-vdW-DF2": 4.17}, {"member": "Ni", "note": "A reacted structure lies 0.7 eV lower in r²SCAN+rVV10. Its own record lists doubts.", "r²SCAN+rVV10": 2.97, "PBEsol": 3.2, "rev-vdW-DF2": 2.94}, {"member": "Pd", "note": "Its own record lists doubts.", "r²SCAN+rVV10": 2.42, "PBEsol": 2.3, "rev-vdW-DF2": 2.32}, {"member": "Re", "note": "A reacted structure lies 4.0 eV lower in r²SCAN+rVV10. Its own record lists doubts.", "r²SCAN+rVV10": 5.7, "PBEsol": 5.84, "rev-vdW-DF2": 5.46}, {"member": "Rh", "note": "A reacted structure lies 1.6 eV lower in r²SCAN+rVV10. Its own record lists doubts.", "r²SCAN+rVV10": 3.45, "rev-vdW-DF2": 3.49}, {"member": "Ru", "note": "Its flat form's atoms differ in height by 1.2 Å, so that form isn't a level layer. A reacted structure lies 1.9 eV lower in r²SCAN+rVV10. Its own record lists doubts.", "r²SCAN+rVV10": 4.63, "PBEsol": 5.05, "rev-vdW-DF2": 4.76}, {"member": "Ta", "note": "Its flat form's atoms differ in height by 1.0 Å, so that form isn't a level layer. A reacted structure lies 3.6 eV lower in r²SCAN+rVV10. Its own record lists doubts.", "r²SCAN+rVV10": 5.16, "rev-vdW-DF2": 5.09}, {"member": "Ti", "note": "A reacted structure lies 4.6 eV lower in r²SCAN+rVV10. Its own record lists doubts.", "r²SCAN+rVV10": 2.89, "rev-vdW-DF2": 2.88}, {"member": "W", "note": "A reacted structure lies 3.1 eV lower in r²SCAN+rVV10. Its own record lists doubts.", "r²SCAN+rVV10": 5.78, "PBEsol": 5.8, "rev-vdW-DF2": 5.5}, {"member": "Zn", "note": "Its flat form's atoms differ in height by 1.8 Å, so that form isn't a level layer. Its own record lists doubts.", "r²SCAN+rVV10": 1.45, "PBEsol": 1.43, "rev-vdW-DF2": 0.97}], "agreement": {"margin": 0.04, "all methods": {"on_each_member's_sign": {"agree": 19, "disagree": 0}, "on_each_pair's_order": {"agree": 164, "disagree": 1, "too_close_to_tell": 6}}, "rev-vdW-DF2 against r²SCAN+rVV10": {"on_each_member's_sign": {"agree": 19, "disagree": 0}, "on_each_pair's_order": {"agree": 164, "disagree": 1, "too_close_to_tell": 6}, "mean_difference": -0.131, "mean_absolute_difference_as_percent_of_the_mean_size": 5.0, "mean_absolute_difference_in_changes_between_members_as_percent_of_their_mean_size": 11.8}, "PBEsol against r²SCAN+rVV10": {"on_each_member's_sign": {"agree": 15, "disagree": 0}, "on_each_pair's_order": {"agree": 102, "disagree": 0, "too_close_to_tell": 3}, "mean_difference": 0.127, "mean_absolute_difference_as_percent_of_the_mean_size": 5.0, "mean_absolute_difference_in_changes_between_members_as_percent_of_their_mean_size": 12.2}}}]}